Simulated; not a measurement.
{"series": "added Cl, on bare NiSi(010), in the setting Pnma, whose b is the shortest axis", "what_changes": "the coverage", "about": "These values are gathered from the members' own records, and the series may have further members that aren't given here. A pair of members is compared in the methods that have both. The methods disagree on it if two put it in opposite orders, each by more than any stated margin, and it's otherwise too close to tell if one is within that margin. Signs are counted likewise. A percentage is null where the mean size is within the margin. Agreement between methods doesn't show that they're right.", "quantities": [{"quantity": "the mean energy of 1/2 Cl₂(g) → Cl(surface), in eV", "methods_and_checks": ["r²SCAN+rVV10, on the lowest structures that a search on learned potentials and DFT's relaxations found. A mean or a change counts from the starting surface. RPBE and rev-vdW-DF2 are single points on the r²SCAN+rVV10 structures and lattice, and of those only rev-vdW-DF2 has dispersion. The cell keeps the untreated lattice, so a modified layer can be strained. Energies have no zero-point, thermal or spin–orbit terms, and none is a barrier. These values haven't been checked against measurements. "], "members": [{"member": "0.9 per nm², or 1/4 for each (1×1) cell of the unreconstructed face", "note": "The added atoms lie on the surface, and break none of its back bonds. Its own record lists a doubt.", "r²SCAN+rVV10": -2.6, "RPBE": -2.07, "rev-vdW-DF2": -2.34}, {"member": "3.5 per nm², or 1 for each (1×1) cell of the unreconstructed face", "note": "The added atoms lie on the surface, and break none of its back bonds. Its own record lists a doubt.", "r²SCAN+rVV10": -2.48, "RPBE": -1.93, "rev-vdW-DF2": -2.23}, {"member": "7.1 per nm², or 2 for each (1×1) cell of the unreconstructed face", "note": "Back bonds broken in the cell: 11. Added atoms that lie beneath a neighbour: 0. Atoms other than H, N, O, S and halogens that lie over 1.2 Å from the starting places that they best match: 2 Si (up to 6.1 Å). New bonds among the surface's own atoms: 3 Ni–Si and 3 Si–Si. Its own record lists a doubt.", "r²SCAN+rVV10": -2.23, "RPBE": -1.61, "rev-vdW-DF2": -2.01}, {"member": "10.6 per nm², or 3 for each (1×1) cell of the unreconstructed face", "note": "Back bonds broken in the cell: 13. Added atoms that lie beneath a neighbour: 0. Atoms other than H, N, O, S and halogens that lie over 1.2 Å from the starting places that they best match: 2 Si (up to 6.1 Å; 2 lifted by over 1.5 Å, and at most 2.1). New bonds among the surface's own atoms: 2 Ni–Si. Its own record lists a doubt.", "r²SCAN+rVV10": -2.07, "RPBE": -1.41, "rev-vdW-DF2": -1.85}, {"member": "14.2 per nm², or 4 for each (1×1) cell of the unreconstructed face", "note": "Back bonds broken in the cell: 18. Added atoms that lie beneath a neighbour: 2. Atoms other than H, N, O, S and halogens that lie over 1.2 Å from the starting places that they best match: 4 Ni (up to 3.2 Å) and 3 Si (up to 6.0 Å; 2 lifted by over 1.5 Å, and at most 4.3). New bonds among the surface's own atoms: 4 Ni–Ni and 7 Ni–Si. Its own record lists a doubt.", "r²SCAN+rVV10": -1.86, "RPBE": -1.33, "rev-vdW-DF2": -1.67}], "agreement": {"margin": 0.03, "all methods": {"on_each_member's_sign": {"agree": 5, "disagree": 0}, "on_each_pair's_order": {"agree": 10, "disagree": 0}}, "RPBE against r²SCAN+rVV10": {"on_each_member's_sign": {"agree": 5, "disagree": 0}, "on_each_pair's_order": {"agree": 10, "disagree": 0}, "mean_difference": 0.578, "mean_absolute_difference_as_percent_of_the_mean_size": 25.7, "mean_absolute_difference_in_changes_between_members_as_percent_of_their_mean_size": 18.5}, "rev-vdW-DF2 against r²SCAN+rVV10": {"on_each_member's_sign": {"agree": 5, "disagree": 0}, "on_each_pair's_order": {"agree": 10, "disagree": 0}, "mean_difference": 0.228, "mean_absolute_difference_as_percent_of_the_mean_size": 10.1, "mean_absolute_difference_in_changes_between_members_as_percent_of_their_mean_size": 9.0}}}, {"quantity": "the change of the work function, in eV", "methods_and_checks": [{"for": ["0.9 per nm², or 1/4 for each (1×1) cell of the unreconstructed face", "3.5 per nm², or 1 for each (1×1) cell of the unreconstructed face"], "about": "r²SCAN+rVV10, on the lowest structures that a search on learned potentials and DFT's relaxations found. A mean or a change counts from the starting surface. RPBE and rev-vdW-DF2 are single points on the r²SCAN+rVV10 structures and lattice, and of those only rev-vdW-DF2 has dispersion. The cell keeps the untreated lattice, so a modified layer can be strained. Energies have no zero-point, thermal or spin–orbit terms, and none is a barrier. These values haven't been checked against measurements. "}, {"for": ["7.1 per nm², or 2 for each (1×1) cell of the unreconstructed face", "10.6 per nm², or 3 for each (1×1) cell of the unreconstructed face", "14.2 per nm², or 4 for each (1×1) cell of the unreconstructed face"], "about": "r²SCAN+rVV10, on the lowest structures that a search on learned potentials and DFT's relaxations found. A mean or a change counts from the starting surface. RPBE and rev-vdW-DF2 are single points on the r²SCAN+rVV10 structures and lattice, and of those only rev-vdW-DF2 has dispersion. The cell keeps the untreated lattice, so a modified layer can be strained. Energies have no zero-point, thermal or spin–orbit terms, and none is a barrier. These values haven't been checked against measurements. A rebuilt layer's shift of levels depends on the structure that its search ended in, which all the methods share. In 76 such layers a second search moved it by a mean 22% (0.24 eV) in r²SCAN+rVV10, and by up to 2 eV, with a change of sign. It moved 78 plain overlayers' shifts by a mean 4%, and seven of those by 0.05 to 0.5 eV."}], "members": [{"member": "0.9 per nm², or 1/4 for each (1×1) cell of the unreconstructed face", "note": "Its own record lists a doubt.", "r²SCAN+rVV10": 0.16, "RPBE": 0.17, "rev-vdW-DF2": 0.17}, {"member": "3.5 per nm², or 1 for each (1×1) cell of the unreconstructed face", "note": "Its own record lists a doubt.", "r²SCAN+rVV10": 0.53, "RPBE": 0.54, "rev-vdW-DF2": 0.52}, {"member": "7.1 per nm², or 2 for each (1×1) cell of the unreconstructed face", "note": "Its own record lists a doubt.", "r²SCAN+rVV10": 0.65, "RPBE": 0.67, "rev-vdW-DF2": 0.62}, {"member": "10.6 per nm², or 3 for each (1×1) cell of the unreconstructed face", "note": "Its own record lists a doubt.", "r²SCAN+rVV10": 0.6, "RPBE": 0.63, "rev-vdW-DF2": 0.6}, {"member": "14.2 per nm², or 4 for each (1×1) cell of the unreconstructed face", "note": "Its own record lists a doubt.", "r²SCAN+rVV10": -0.07, "RPBE": 0.0, "rev-vdW-DF2": -0.05}], "agreement": {"margin": 0.03, "all methods": {"on_each_member's_sign": {"agree": 4, "disagree": 0, "too_close_to_tell": 1}, "on_each_pair's_order": {"agree": 9, "disagree": 0, "too_close_to_tell": 1}}, "RPBE against r²SCAN+rVV10": {"on_each_member's_sign": {"agree": 4, "disagree": 0, "too_close_to_tell": 1}, "on_each_pair's_order": {"agree": 10, "disagree": 0}, "mean_difference": 0.028, "mean_absolute_difference_as_percent_of_the_mean_size": 7.0, "mean_absolute_difference_in_changes_between_members_as_percent_of_their_mean_size": 7.4}, "rev-vdW-DF2 against r²SCAN+rVV10": {"on_each_member's_sign": {"agree": 5, "disagree": 0}, "on_each_pair's_order": {"agree": 9, "disagree": 0, "too_close_to_tell": 1}, "mean_difference": -0.002, "mean_absolute_difference_as_percent_of_the_mean_size": 3.5, "mean_absolute_difference_in_changes_between_members_as_percent_of_their_mean_size": 6.4}}}, {"quantity": "the energy to take off NiCl₂(g), in eV", "methods_and_checks": ["r²SCAN+rVV10. Each value is one local removal from the lowest structure that a search found, with ligands from within 5 Å. What stays behind was only relaxed, so a value is an upper bound, and can jump by several eV between members with the atom that was within reach and how well its hole heals. All the methods share those structures, so their agreement doesn't make such a jump a trend in etching. None has been checked against a measurement. RPBE and rev-vdW-DF2 are single points on the r²SCAN+rVV10 structures and lattice, and of those only rev-vdW-DF2 has dispersion. The cell keeps the untreated lattice, so a modified layer can be strained. Energies have no zero-point, thermal or spin–orbit terms, and none is a barrier."], "members": [{"member": "3.5 per nm², or 1 for each (1×1) cell of the unreconstructed face", "note": "Bonds cut: 4 Ni–Si and 2 Si–Cl. It had none of its 2 ligands, and took 2 from other atoms. Its own record lists a doubt.", "r²SCAN+rVV10": 4.88, "RPBE": 3.76, "rev-vdW-DF2": 4.96}, {"member": "7.1 per nm², or 2 for each (1×1) cell of the unreconstructed face", "note": "Bonds cut: 3 Ni–Si, 1 Si–Cl and 1 Ni–Cl. It had 1 of its 2 ligands, and took 1 from other atoms. Its own record lists a doubt.", "r²SCAN+rVV10": 4.42, "RPBE": 2.93, "rev-vdW-DF2": 4.43}, {"member": "10.6 per nm², or 3 for each (1×1) cell of the unreconstructed face", "note": "Bonds cut: 3 Ni–Si, 1 Ni–Cl and 1 Si–Cl. It had 1 of its 2 ligands, and took 1 from other atoms. Its own record lists a doubt.", "r²SCAN+rVV10": 4.18, "RPBE": 2.41, "rev-vdW-DF2": 4.2}, {"member": "14.2 per nm², or 4 for each (1×1) cell of the unreconstructed face", "note": "Bonds cut: 3 Ni–Si, 1 Si–Cl and 1 Ni–Cl. It had 1 of its 2 ligands, and took 1 from other atoms. Its own record lists a doubt.", "r²SCAN+rVV10": 3.23, "RPBE": 2.07, "rev-vdW-DF2": 3.42}], "agreement": {"margin": 0.03, "all methods": {"on_each_member's_sign": {"agree": 4, "disagree": 0}, "on_each_pair's_order": {"agree": 6, "disagree": 0}}, "RPBE against r²SCAN+rVV10": {"on_each_member's_sign": {"agree": 4, "disagree": 0}, "on_each_pair's_order": {"agree": 6, "disagree": 0}, "mean_difference": -1.38, "mean_absolute_difference_as_percent_of_the_mean_size": 33.2, "mean_absolute_difference_in_changes_between_members_as_percent_of_their_mean_size": 43.9}, "rev-vdW-DF2 against r²SCAN+rVV10": {"on_each_member's_sign": {"agree": 4, "disagree": 0}, "on_each_pair's_order": {"agree": 6, "disagree": 0}, "mean_difference": 0.075, "mean_absolute_difference_as_percent_of_the_mean_size": 1.8, "mean_absolute_difference_in_changes_between_members_as_percent_of_their_mean_size": 11.6}}}, {"quantity": "the energy to take off Ni(g), in eV", "methods_and_checks": ["r²SCAN+rVV10. Each value is one local removal from the lowest structure that a search found, with ligands from within 5 Å. What stays behind was only relaxed, so a value is an upper bound, and can jump by several eV between members with the atom that was within reach and how well its hole heals. All the methods share those structures, so their agreement doesn't make such a jump a trend in etching. None has been checked against a measurement. RPBE and rev-vdW-DF2 are single points on the r²SCAN+rVV10 structures and lattice, and of those only rev-vdW-DF2 has dispersion. The cell keeps the untreated lattice, so a modified layer can be strained. Energies have no zero-point, thermal or spin–orbit terms, and none is a barrier."], "members": [{"member": "7.1 per nm², or 2 for each (1×1) cell of the unreconstructed face", "note": "Bonds cut: 3 Ni–Si and 1 Ni–Cl. Its own record lists a doubt.", "r²SCAN+rVV10": 5.73, "RPBE": 4.86, "rev-vdW-DF2": 5.6}, {"member": "10.6 per nm², or 3 for each (1×1) cell of the unreconstructed face", "note": "Bonds cut: 3 Ni–Si and 1 Ni–Cl. Its own record lists a doubt.", "r²SCAN+rVV10": 5.59, "RPBE": 4.73, "rev-vdW-DF2": 5.51}, {"member": "14.2 per nm², or 4 for each (1×1) cell of the unreconstructed face", "note": "Bonds cut: 1 Ni–Ni, 5 Ni–Si and 1 Ni–Cl. Its own record lists a doubt.", "r²SCAN+rVV10": 5.38, "RPBE": 4.58, "rev-vdW-DF2": 5.41}], "agreement": {"margin": 0.03, "all methods": {"on_each_member's_sign": {"agree": 3, "disagree": 0}, "on_each_pair's_order": {"agree": 3, "disagree": 0}}, "RPBE against r²SCAN+rVV10": {"on_each_member's_sign": {"agree": 3, "disagree": 0}, "on_each_pair's_order": {"agree": 3, "disagree": 0}, "mean_difference": -0.843, "mean_absolute_difference_as_percent_of_the_mean_size": 15.1, "mean_absolute_difference_in_changes_between_members_as_percent_of_their_mean_size": 20.0}, "rev-vdW-DF2 against r²SCAN+rVV10": {"on_each_member's_sign": {"agree": 3, "disagree": 0}, "on_each_pair's_order": {"agree": 3, "disagree": 0}, "mean_difference": -0.06, "mean_absolute_difference_as_percent_of_the_mean_size": 1.4, "mean_absolute_difference_in_changes_between_members_as_percent_of_their_mean_size": 45.7}}}, {"quantity": "the energy to take off SiCl₄(g), in eV", "methods_and_checks": ["r²SCAN+rVV10. Each value is one local removal from the lowest structure that a search found, with ligands from within 5 Å. What stays behind was only relaxed, so a value is an upper bound, and can jump by several eV between members with the atom that was within reach and how well its hole heals. All the methods share those structures, so their agreement doesn't make such a jump a trend in etching. None has been checked against a measurement. RPBE and rev-vdW-DF2 are single points on the r²SCAN+rVV10 structures and lattice, and of those only rev-vdW-DF2 has dispersion. The cell keeps the untreated lattice, so a modified layer can be strained. Energies have no zero-point, thermal or spin–orbit terms, and none is a barrier."], "members": [{"member": "7.1 per nm², or 2 for each (1×1) cell of the unreconstructed face", "note": "Bonds cut: 2 Ni–Si, 2 Si–Si, 3 Si–Cl and 1 Ni–Cl. It had 1 of its 4 ligands, and took 3 from other atoms. Its own record lists a doubt.", "r²SCAN+rVV10": 2.8, "RPBE": 0.84, "rev-vdW-DF2": 2.59}, {"member": "10.6 per nm², or 3 for each (1×1) cell of the unreconstructed face", "note": "Bonds cut: 3 Si–Cl and 1 Ni–Si. It had 3 of its 4 ligands, and took 1 from other atoms. Its own record lists a doubt.", "r²SCAN+rVV10": 1.81, "RPBE": -0.67, "rev-vdW-DF2": 1.6}, {"member": "14.2 per nm², or 4 for each (1×1) cell of the unreconstructed face", "note": "Bonds cut: 1 Si–Cl and 2 Ni–Cl. It had 4 of its 4 ligands, but by the net change it left 1 of those behind, and took 1 from other atoms. Its own record lists a doubt.", "r²SCAN+rVV10": 0.16, "RPBE": -1.31, "rev-vdW-DF2": 0.08}], "agreement": {"margin": 0.03, "all methods": {"on_each_member's_sign": {"agree": 1, "disagree": 2}, "on_each_pair's_order": {"agree": 3, "disagree": 0}}, "RPBE against r²SCAN+rVV10": {"on_each_member's_sign": {"agree": 1, "disagree": 2}, "on_each_pair's_order": {"agree": 3, "disagree": 0}, "mean_difference": -1.97, "mean_absolute_difference_as_percent_of_the_mean_size": 123.9, "mean_absolute_difference_in_changes_between_members_as_percent_of_their_mean_size": 38.3}, "rev-vdW-DF2 against r²SCAN+rVV10": {"on_each_member's_sign": {"agree": 3, "disagree": 0}, "on_each_pair's_order": {"agree": 3, "disagree": 0}, "mean_difference": -0.167, "mean_absolute_difference_as_percent_of_the_mean_size": 10.5, "mean_absolute_difference_in_changes_between_members_as_percent_of_their_mean_size": 4.9}}}]}